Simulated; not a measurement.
{"material": "Pnma Ni₂Ge(101) on I-42d CuPN₂(100)", "family": "metals on semiconductors and insulators", "design": {"substrate": "CuPN2", "film": "Ni2Ge", "fit": 1}, "method": "One abrupt interface between two stoichiometric slabs in vacuum, at 0 K, with the film strained to the substrate. Indices are on the axes of each space group's standard setting. Each crystal was relaxed beforehand in r²SCAN+rVV10 in VASP. The learned potential PET-MAD ranked its faces and endings, and with D3 chose the arrangement, and but for magnetic metals and some other magnets set the film's thinning and inner displacements and each slab's far face, which DFT holds as they are. r²SCAN+rVV10 in our DFT code (PAW, 480 eV, dipole correction) relaxed up to 6 Å on each side of the interface, and the same atoms of each slab alone, for up to three pairs of endings. The values are those of the pair with the highest work of separation less the cost of its two cuts, which is the potential's less what the bare slabs gain in DFT. Band edges are those of the unstrained bulk crystals in HSE06, plus any spin–orbit shift from r²SCAN in VASP, lined up by the atoms' potentials in each slab's middle, and followed to the interface along any field there.", "check_against_measurements": {"summary": "The barriers were compared with published measurements on 249 pairs, whatever face was measured and with a pair's two barriers related by its measured gap, and were 0.45 eV off for electrons and 0.53 for holes (root mean square), with the largest misses on wide gaps. Their differences between two substrates under one metal beat predicting none, though for electrons only narrowly without the gaps of over 5 eV, but those between two metals on one substrate didn't: they were 0.44 eV off against 0.38, though 70% of those measured at 0.2 eV or more had the right sign. The works were compared with those of 62 pairs, mostly from liquid drops on ceramics or glass and then raised by 28% (the median by which the solid metals' calculated surface energies exceed their liquids' measured surface tensions), and were 0.76 J/m² too high on average, most of all on nitrides, SiC and diamond, and their differences were worse than predicting none (1.04 against 0.54 J/m²). The dipole is unchecked. Where two metals' barriers were calculated to differ by 0.65 eV or more, the measured difference was typically a third of that, so a ranking of metals is the calculation's, and may not hold in real contacts. The 25 electron barriers that were calculated at 0.6 eV or less, with 1.5 eV or more for holes, were 0.5 eV too low on average. About a fifth of the library was added after this comparison: most of its magnets, ordered alloys and semimetals, every crystal of over 24 atoms, and those with Pr, Nd or a noble gas. Eleven electron barriers with those metals, seven of them Cr's, were then 0.77 eV off, or 0.43 without Cr on BN, which was 2.2 eV too low. Three more were stopped unfinished.", "properties": {"electron barrier": {"bar": "missed, with an error in a change of substrate of 0.63 eV, against a bar of 0.40 and 1.31 for predicting no change", "least_change_taken_as_resolved": "0.65 eV"}, "hole barrier": {"bar": "missed, with an error in a change of substrate of 0.80 eV, against a bar of 0.40 and 1.71 for predicting no change", "least_change_taken_as_resolved": "0.8 eV"}}, "failed": {"a barrier's change between two metals on one substrate": "an error of 0.44 eV, against a bar of 0.40 and 0.38 for predicting no change", "work of separation": "an error in a change of 1.04 J/m², against a bar of 0.45 and 0.54 for predicting no change"}}, "warnings": ["Nothing tests how far the two crystals would react in time, or whether this interface could be grown. Other faces, endings or oxygen contents can give very different values."], "caution": "Some of these results are doubtful; see the notes after them.", "substrate": {"formula": "CuPN2", "space_group": "I-42d", "lattice_lengths_A": [4.45, 4.45, 7.667], "face": "(100)", "cells_in_the_ending": 1, "outer_planes_before_relaxing": "CuP, N at 0.7 Å, N₂ at 1.1 Å, N at 1.5 Å (the cut goes through a plane of Cu₂P₂, and leaves it partly filled, with CuP)", "on_the_relaxed_bare_face": "each element's outermost atom lies at a depth of 0.0 Å for P, 0.5 Å for N and 0.6 Å for Cu", "hse06_gap_eV": 3.29, "r2scan_rvv10_gap_without_spin_orbit_coupling_eV": 2.12, "spin_orbit_coupling_included": true, "bare_ionisation_energy_eV": 6.1, "bare_electron_affinity_eV": 2.81}, "film": {"formula": "Ni2Ge", "space_group": "Pnma", "lattice_lengths_A": [5.055, 3.787, 7.165], "face": "(101)", "cells_in_the_ending": 1, "outer_planes_before_relaxing": "NiGe, Ni₂ at 0.5 Å, NiGe at 1.1 Å, NiGe at 2.1 Å", "on_the_relaxed_bare_face": "each element's outermost atom lies at a depth of 0.0 Å for Ni and 0.0 Å for Ge", "note": "The lattice lengths are the unstrained crystal's, and the bare levels the strained film's.", "bare_work_function_eV": 4.82}, "fit": "2 cells of Ni₂Ge(101) on 2 of CuPN₂(100), with [010] along [001], in 68.2 Å² and 200 atoms; the film is strained by +1.5% and +1.2% in the plane and −1.8% along its normal", "values": {"electron_barrier_eV": 2.14, "hole_barrier_eV": 1.14, "work_of_separation_J_per_m2": 2.55, "shortest_distance_across_A": 1.93, "interface_dipole_eV": -0.14}, "standard_errors": {"electron_barrier_eV": 0.2, "hole_barrier_eV": 0.2, "interface_dipole_eV": 0.2}, "definitions": {"electron_barrier_eV": "The substrate's conduction edge less the Fermi level.", "hole_barrier_eV": "The Fermi level less the substrate's valence edge.", "work_of_separation_J_per_m2": "The energy to part the interface into two relaxed slabs, with the film still strained.", "shortest_distance_across_A": "The shortest distance between an atom of the substrate and one of the film.", "interface_dipole_eV": "How far joining raises the film's levels against the substrate's, from where a common vacuum level puts them.", "standard_errors": "Rough allowances for tied endings, a field in a slab, charge in r²SCAN's bands or a semimetal's gap on the k-mesh. They aren't statistical, and leave out the method's own error."}, "search": ["the learned potential PET-MAD, with D3's dispersion, relaxed 64 placings of 2 pairs of endings, and has a work of separation of 2.63 J/m² for this one", "CuPN₂ ends, before relaxing and in one cell of its face, in CuP, N at 0.7 Å, N₂ at 1.1 Å, N at 1.5 Å (the cut goes through a plane of Cu₂P₂, and leaves it partly filled, with CuP)", "Ni₂Ge ends, before relaxing and in one cell of its face, in NiGe, Ni₂ at 0.5 Å, NiGe at 1.1 Å, NiGe at 2.1 Å"], "other_endings": ["in the same DFT with Ni₂Ge ending in NiGe, Ni₂Ge at 0.8 Å, Ni at 1.2 Å, NiGe at 2.3 Å, which ranks 0.21 J/m² behind: electron barrier 2.17 eV, hole barrier 1.12 eV, dipole −0.09 eV and work of separation 2.21 J/m², with a bare work function of 4.89 eV for Ni₂Ge and Ni–N nearest across (its joined cell's furthest atom, of Cu, moved 1.47 Å; less sure, for charge in r²SCAN's own bands, states deep in a bare slab's gap, a rearranged joined cell, a rearranged bare slab and the start of a reaction or of mixing)"], "bonding": "shortest distance across 1.93 Å (Ge–N, the film's atom first); contacts within 1.17 times their covalent radii and 0.7 Å of both atoms' shortest: Ge–N 2.9 per nm² at 1.93–1.96 Å, Ni–N 4.4 per nm² at 1.97–1.99 Å, Ni–P 7.3 per nm² at 2.13–2.64 Å, Ni–Cu 8.8 per nm² at 2.33–2.55 Å, Ge–Cu 4.4 per nm² at 2.55–2.88 Å", "structure": {"cell_A": [[0.0, 7.667, 0.0], [-8.9, 0.0, 0.0], [0.0, 0.0, 43.2]], "symbols": "Cu P N N N N Cu Cu P P N N N N Cu Cu P P N N N N Cu Cu P P N N N N Cu Cu P P N N N N Cu Cu P P N N N N Cu Cu P P N N N N Cu Cu P P N N N N Cu P Cu P N N N N Cu Cu P P N N N N Cu Cu P P N N N N Cu Cu P P N N N N Cu Cu P P N N N N Cu Cu P P N N N N Cu Cu P P N N N N Cu Cu P P N N N N Cu P Ni Ge Ni Ni Ni Ge Ge Ni Ni Ni Ge Ni Ni Ge Ni Ni Ni Ge Ge Ni Ni Ni Ge Ni Ni Ge Ni Ni Ni Ge Ge Ni Ni Ni Ge Ni Ni Ge Ni Ni Ni Ge Ge Ni Ni Ni Ge Ni Ni Ge Ni Ni Ni Ge Ge Ni Ni Ni Ge Ni Ni Ge Ni Ni Ni Ge Ge Ni Ni Ni Ge Ni", "substrate_atoms": 128, "positions_from_the_learned_potential_A": [[-0.63, 0.85, 7.38], [-8.34, 3.77, 6.75], [-0.6, 2.81, 7.37], [-3.57, 5.03, 7.79], [-2.89, 0.78, 7.77], [-1.04, 6.77, 8.28], [-1.95, 3.93, 8.1], [-8.12, 2.26, 8.73], [-2.24, 7.64, 8.99], [-8.84, 5.79, 8.97], [-3.29, 6.66, 9.85], [-1.46, 0.95, 10.12], [-0.73, 4.75, 10.01], [-3.31, 2.89, 10.49], [-8.89, 0.05, 11.16], [-2.17, 5.67, 11.18], [-0.0, 3.83, 11.15], [-2.19, 1.92, 11.17], [-1.1, 2.89, 11.95], [-3.71, 4.79, 12.29], [-2.96, 0.96, 12.29], [-1.11, 6.71, 12.66], [-2.22, 3.83, 13.4], [0.0, 1.92, 13.4], [-2.22, 0.0, 13.4], [0.0, 5.75, 13.4], [-3.34, 6.71, 14.14], [-1.49, 0.96, 14.51], [-0.74, 4.79, 14.51], [-3.34, 2.88, 14.89], [0.0, 0.0, 15.62], [-2.22, 5.75, 15.62], [0.0, 3.83, 15.62], [-2.22, 1.92, 15.62], [-1.11, 2.88, 16.36], [-3.71, 4.79, 16.74], [-2.96, 0.96, 16.74], [-1.11, 6.71, 17.11], [-2.22, 3.83, 17.85], [0.0, 1.92, 17.85], [-2.22, 0.0, 17.85], [0.0, 5.75, 17.85], [-3.34, 6.71, 18.59], [-1.49, 0.96, 18.96], [-0.74, 4.79, 18.96], [-3.34, 2.88, 19.28], [-8.88, 0.06, 20.04], [-2.25, 5.68, 20.07], [-0.01, 3.83, 20.11], [-2.23, 1.95, 20.05], [-1.14, 2.88, 20.83], [-3.69, 4.74, 21.17], [-3.03, 0.99, 21.1], [-1.1, 6.73, 21.39], [-1.87, 3.82, 22.59], [-8.88, 2.0, 22.92], [-2.28, 7.62, 22.14], [-0.03, 5.83, 22.33], [-3.38, 6.7, 22.86], [-1.52, 0.76, 23.32], [-0.75, 5.12, 23.57], [-3.23, 2.87, 23.66], [-2.27, 6.16, 24.38], [-2.08, 1.91, 24.34], [-5.08, 0.85, 7.38], [-3.89, 3.77, 6.75], [-5.05, 2.81, 7.37], [-8.02, 5.03, 7.79], [-7.34, 0.78, 7.77], [-5.49, 6.77, 8.28], [-6.4, 3.93, 8.1], [-3.67, 2.26, 8.73], [-6.69, 7.64, 8.99], [-4.39, 5.79, 8.97], [-7.74, 6.66, 9.85], [-5.91, 0.95, 10.12], [-5.18, 4.75, 10.01], [-7.76, 2.89, 10.49], [-4.44, 0.05, 11.16], [-6.62, 5.67, 11.18], [-4.45, 3.83, 11.15], [-6.64, 1.92, 11.17], [-5.55, 2.89, 11.95], [-8.16, 4.79, 12.29], [-7.41, 0.96, 12.29], [-5.56, 6.71, 12.66], [-6.68, 3.83, 13.4], [-4.45, 1.92, 13.4], [-6.68, 0.0, 13.4], [-4.45, 5.75, 13.4], [-7.79, 6.71, 14.14], [-5.94, 0.96, 14.51], [-5.19, 4.79, 14.51], [-7.79, 2.88, 14.89], [-4.45, 0.0, 15.62], [-6.68, 5.75, 15.62], [-4.45, 3.83, 15.62], [-6.68, 1.92, 15.62], [-5.56, 2.88, 16.36], [-8.16, 4.79, 16.74], [-7.41, 0.96, 16.74], [-5.56, 6.71, 17.11], [-6.68, 3.83, 17.85], [-4.45, 1.92, 17.85], [-6.68, 0.0, 17.85], [-4.45, 5.75, 17.85], [-7.79, 6.71, 18.59], [-5.94, 0.96, 18.96], [-5.19, 4.79, 18.96], [-7.79, 2.9, 19.32], [-4.46, 0.01, 20.02], [-6.76, 5.65, 20.05], [-4.45, 3.82, 20.07], [-6.68, 1.95, 20.07], [-5.56, 2.87, 20.8], [-8.17, 4.74, 21.26], [-7.44, 1.0, 21.15], [-5.57, 6.64, 21.34], [-7.03, 3.8, 22.83], [-4.44, 1.99, 22.33], [-6.64, 7.63, 22.13], [-4.51, 5.71, 22.23], [-7.74, 6.76, 22.92], [-5.76, 0.79, 23.2], [-5.29, 4.86, 23.38], [-7.55, 2.54, 24.27], [-6.74, 5.83, 24.43], [-6.47, 1.3, 24.58], [-2.12, 7.47, 36.43], [-6.94, 1.72, 36.45], [-5.73, 7.47, 36.06], [-3.76, 1.72, 36.13], [-8.34, 7.47, 35.88], [-1.0, 1.72, 35.92], [-3.75, 7.47, 34.78], [-5.53, 1.72, 34.36], [-1.32, 7.47, 34.11], [-8.31, 1.72, 34.12], [-6.93, 7.47, 33.9], [-3.11, 1.72, 33.54], [-4.89, 7.46, 32.68], [-1.06, 1.72, 32.45], [-8.6, 7.46, 32.19], [-6.63, 1.72, 32.13], [-2.44, 7.5, 31.79], [-4.2, 1.7, 31.5], [-6.76, 7.47, 30.71], [-8.51, 1.72, 30.42], [-4.36, 7.43, 30.08], [-2.35, 1.71, 30.03], [-0.95, 7.48, 29.82], [-6.05, 1.71, 29.56], [-7.84, 7.46, 28.59], [-4.02, 1.7, 28.32], [-2.62, 7.43, 28.18], [-0.63, 1.74, 28.1], [-5.45, 7.52, 27.83], [-7.18, 1.82, 27.47], [-0.81, 7.44, 26.5], [-2.44, 1.56, 26.4], [-7.29, 7.63, 26.07], [-5.08, 1.87, 26.1], [-3.88, 7.43, 25.89], [-0.06, 1.99, 25.54], [-2.12, 3.64, 36.43], [-6.94, 5.55, 36.45], [-5.73, 3.64, 36.06], [-3.76, 5.56, 36.13], [-8.34, 3.64, 35.88], [-1.0, 5.55, 35.92], [-3.75, 3.64, 34.78], [-5.53, 5.55, 34.36], [-1.32, 3.64, 34.11], [-8.31, 5.55, 34.12], [-6.93, 3.64, 33.9], [-3.11, 5.56, 33.54], [-4.89, 3.62, 32.68], [-1.06, 5.55, 32.45], [-8.6, 3.63, 32.19], [-6.63, 5.55, 32.13], [-2.44, 3.66, 31.79], [-4.2, 5.53, 31.5], [-6.76, 3.64, 30.71], [-8.55, 5.56, 30.43], [-4.4, 3.63, 30.12], [-2.34, 5.57, 30.03], [-0.97, 3.63, 29.83], [-6.2, 5.56, 29.43], [-7.88, 3.71, 28.63], [-4.08, 5.53, 28.42], [-2.72, 3.59, 28.28], [-0.68, 5.59, 28.07], [-5.47, 3.6, 27.88], [-7.31, 5.53, 27.21], [-1.1, 3.68, 26.66], [-2.71, 5.4, 26.53], [-6.95, 3.63, 25.8], [-5.19, 5.54, 26.28], [-4.35, 3.92, 24.83], [-0.17, 5.41, 25.45]], "relaxed_positions_A": [[-0.63, 0.85, 7.38], [-8.34, 3.77, 6.75], [-0.6, 2.81, 7.37], [-3.57, 5.03, 7.79], [-2.89, 0.78, 7.77], [-1.04, 6.77, 8.28], [-1.95, 3.93, 8.1], [-8.12, 2.26, 8.73], [-2.24, 7.64, 8.99], [-8.84, 5.79, 8.97], [-3.29, 6.66, 9.85], [-1.46, 0.95, 10.12], [-0.73, 4.75, 10.01], [-3.31, 2.89, 10.49], [-8.89, 0.05, 11.16], [-2.17, 5.67, 11.18], [-0.0, 3.83, 11.15], [-2.19, 1.92, 11.17], [-1.1, 2.89, 11.95], [-3.71, 4.79, 12.29], [-2.96, 0.96, 12.29], [-1.11, 6.71, 12.66], [-2.22, 3.83, 13.4], [0.0, 1.92, 13.4], [-2.22, 0.0, 13.4], [0.0, 5.75, 13.4], [-3.34, 6.71, 14.14], [-1.49, 0.96, 14.51], [-0.74, 4.79, 14.51], [-3.34, 2.88, 14.89], [0.0, 0.0, 15.62], [-2.22, 5.75, 15.62], [0.0, 3.83, 15.62], [-2.22, 1.92, 15.62], [-1.11, 2.88, 16.36], [-3.71, 4.79, 16.74], [-2.96, 0.96, 16.74], [-1.11, 6.71, 17.11], [-2.22, 3.83, 17.85], [0.0, 1.92, 17.85], [-2.22, 0.0, 17.85], [0.0, 5.75, 17.85], [-3.34, 6.71, 18.59], [-1.49, 0.96, 18.96], [-0.74, 4.79, 18.96], [-3.33, 2.89, 19.3], [-8.88, 0.04, 20.05], [-2.25, 5.7, 20.08], [-0.0, 3.84, 20.11], [-2.23, 1.94, 20.06], [-1.12, 2.88, 20.85], [-3.7, 4.74, 21.19], [-3.01, 0.99, 21.13], [-1.1, 6.73, 21.42], [-1.95, 3.86, 22.51], [-8.82, 2.03, 22.73], [-2.27, 7.63, 22.17], [-0.03, 5.83, 22.34], [-3.38, 6.71, 22.89], [-1.5, 0.81, 23.32], [-0.77, 5.11, 23.58], [-3.19, 2.89, 23.71], [-2.28, 6.13, 24.4], [-2.04, 1.93, 24.37], [-5.08, 0.85, 7.38], [-3.89, 3.77, 6.75], [-5.05, 2.81, 7.37], [-8.02, 5.03, 7.79], [-7.34, 0.78, 7.77], [-5.49, 6.77, 8.28], [-6.4, 3.93, 8.1], [-3.67, 2.26, 8.73], [-6.69, 7.64, 8.99], [-4.39, 5.79, 8.97], [-7.74, 6.66, 9.85], [-5.91, 0.95, 10.12], [-5.18, 4.75, 10.01], [-7.76, 2.89, 10.49], [-4.44, 0.05, 11.16], [-6.62, 5.67, 11.18], [-4.45, 3.83, 11.15], [-6.64, 1.92, 11.17], [-5.55, 2.89, 11.95], [-8.16, 4.79, 12.29], [-7.41, 0.96, 12.29], [-5.56, 6.71, 12.66], [-6.68, 3.83, 13.4], [-4.45, 1.92, 13.4], [-6.68, 0.0, 13.4], [-4.45, 5.75, 13.4], [-7.79, 6.71, 14.14], [-5.94, 0.96, 14.51], [-5.19, 4.79, 14.51], [-7.79, 2.88, 14.89], [-4.45, 0.0, 15.62], [-6.68, 5.75, 15.62], [-4.45, 3.83, 15.62], [-6.68, 1.92, 15.62], [-5.56, 2.88, 16.36], [-8.16, 4.79, 16.74], [-7.41, 0.96, 16.74], [-5.56, 6.71, 17.11], [-6.68, 3.83, 17.85], [-4.45, 1.92, 17.85], [-6.68, 0.0, 17.85], [-4.45, 5.75, 17.85], [-7.79, 6.71, 18.59], [-5.94, 0.96, 18.96], [-5.19, 4.79, 18.96], [-7.79, 2.9, 19.33], [-4.44, 0.02, 20.04], [-6.76, 5.67, 20.06], [-4.45, 3.82, 20.08], [-6.67, 1.94, 20.08], [-5.56, 2.87, 20.82], [-8.17, 4.75, 21.28], [-7.45, 1.0, 21.17], [-5.58, 6.65, 21.38], [-6.95, 3.76, 22.79], [-4.45, 2.03, 22.42], [-6.64, 7.63, 22.17], [-4.51, 5.72, 22.25], [-7.75, 6.76, 22.95], [-5.78, 0.79, 23.25], [-5.29, 4.86, 23.41], [-7.58, 2.54, 24.26], [-6.76, 5.8, 24.46], [-6.5, 1.31, 24.62], [-2.14, 7.46, 36.49], [-6.95, 1.71, 36.5], [-5.74, 7.46, 36.11], [-3.77, 1.71, 36.18], [-8.35, 7.46, 35.94], [-1.02, 1.71, 35.97], [-3.76, 7.46, 34.83], [-5.54, 1.7, 34.41], [-1.33, 7.46, 34.16], [-8.32, 1.71, 34.17], [-6.94, 7.46, 33.95], [-3.12, 1.71, 33.59], [-4.9, 7.44, 32.73], [-1.07, 1.71, 32.5], [-8.61, 7.45, 32.24], [-6.64, 1.7, 32.18], [-2.46, 7.48, 31.84], [-4.22, 1.69, 31.55], [-6.77, 7.46, 30.76], [-8.56, 1.71, 30.48], [-4.4, 7.41, 30.14], [-2.37, 1.7, 30.07], [-0.96, 7.47, 29.84], [-6.09, 1.7, 29.59], [-7.83, 7.47, 28.64], [-4.04, 1.7, 28.36], [-2.66, 7.43, 28.22], [-0.61, 1.74, 28.13], [-5.43, 7.52, 27.82], [-7.18, 1.82, 27.48], [-0.86, 7.43, 26.54], [-2.46, 1.57, 26.43], [-7.37, 7.6, 26.11], [-5.07, 1.9, 26.1], [-3.89, 7.44, 25.89], [-0.09, 1.98, 25.53], [-2.14, 3.63, 36.49], [-6.95, 5.54, 36.5], [-5.74, 3.62, 36.11], [-3.77, 5.54, 36.18], [-8.35, 3.62, 35.94], [-1.02, 5.54, 35.97], [-3.76, 3.63, 34.83], [-5.54, 5.54, 34.41], [-1.33, 3.62, 34.16], [-8.32, 5.54, 34.17], [-6.94, 3.62, 33.95], [-3.12, 5.54, 33.59], [-4.9, 3.61, 32.73], [-1.07, 5.54, 32.5], [-8.61, 3.61, 32.24], [-6.64, 5.54, 32.18], [-2.46, 3.65, 31.84], [-4.22, 5.52, 31.55], [-6.77, 3.63, 30.76], [-8.59, 5.54, 30.49], [-4.42, 3.62, 30.17], [-2.35, 5.55, 30.08], [-0.99, 3.62, 29.87], [-6.2, 5.56, 29.47], [-7.89, 3.71, 28.67], [-4.1, 5.52, 28.46], [-2.72, 3.58, 28.29], [-0.65, 5.6, 28.1], [-5.49, 3.59, 27.91], [-7.29, 5.52, 27.25], [-1.05, 3.69, 26.69], [-2.69, 5.42, 26.59], [-6.96, 3.63, 25.79], [-5.17, 5.53, 26.3], [-4.35, 3.92, 24.85], [-0.17, 5.42, 25.44]], "largest_force_eV_per_A": 0.034}, "notes_on_the_results": {"known_limit": "Against measurements of liquid metals on crystals with a gap, this method's works of separation did worse than predicting no change. They are those of ideal, clean faces, and can be many times the measured ones, above all on diamond, SiC and nitrides. Our DFT code often warns that a k-mesh, which is shifted off Γ, lacks the crystal's symmetry. For 107 bulk crystals with that warning, the HSE06 gaps were within 0.1 eV of VASP's. Its effect on the slabs is untested. ", "warnings": ["In the slab of CuPN₂, the elements' potentials have shifted from the bulk's by amounts that differ by 0.26 eV, and their mean places its edges.", "Alone, the slab of CuPN₂ has states deep in its gap, as a face that isn't fully reconstructed does. Its bare levels, the dipole and the work may therefore be far from a real surface's, and so may the line-up where the crystals hardly bond.", "The Fermi level has reached r²SCAN's own valence band, whose carriers hold it back, so the barriers are less sure. The edges are read just behind the relaxed atoms.", "Alone, the slab of CuPN₂ has rearranged, moving an atom of Cu by 2.6 Å. Its bare levels are that slab's, and the work is measured against it."]}, "run_times": ["structure search with the learned potential PET-MAD and D3 (200 atoms): 584 s on 16 vCPUs (Intel Xeon).", "r²SCAN+rVV10 potentials and edges of a bulk crystal in our DFT code (8 atoms): 6 s on 16 vCPUs (AMD EPYC).", "HSE06 band edges of a bulk crystal in our DFT code (8 atoms): 8 s on 16 vCPUs (AMD EPYC).", "r²SCAN+rVV10 relaxation of a slab in our DFT code, 5 runs (72 to 200 atoms): 117 to 1,484 s each on 16 vCPUs (Intel Xeon).", "r²SCAN+rVV10 single point of a slab in our DFT code, 5 runs (72 to 200 atoms): 73 to 1,347 s each on 16 vCPUs (Intel Xeon)."]}